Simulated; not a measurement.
{"property": "binding of a point defect to a dislocation", "host": "Cu", "host_structure": "fcc", "dislocation": "1/2⟨110⟩ 60° dislocation", "burgers_vector": "1/2⟨110⟩, 2.52 Å long", "line": "⟨110⟩", "glide_plane": "{111}", "defect": "Zr in place of Cu", "series": ["Substitutes for Cu, and its vacancy, at the 1/2⟨110⟩ 60° dislocation in Cu, by defect", "Zr in place of Cu at the dislocations of Cu, by dislocation", "Substitutional Zr at the 1/2⟨110⟩ 60° dislocation in fcc elements, by host"], "definition": "The defect's energy in the perfect crystal less that at its best place found at the core, each over the same cell without it, so that a positive value means attraction. The defect is defined by the atoms added and removed, and may take any shape.", "cell": "A periodic cell of 630 atoms, 7.6 Å long along the line, has two straight dislocations of opposite sign. Each lies 22 Å from the nearest other, and the cell was strained to cancel its mean normal stresses across the line, which leaves shear stresses of up to 0.9 GPa. Like dislocations repeat every 38 Å on a glide plane, which makes a split or spread core narrower than a lone one. One dislocation takes the defect.", "method": "Plane-wave PAW DFT in our DFT code, at 0 K, with no vibrations or spin–orbit coupling. Every run has a cutoff of 330 eV (the middle of its fade, and below the program's default for many elements), with our DFT code's larger frozen core for Cu, and Gaussian smearing of 0.25 eV. PBEsol relaxed the structures, at its own lattice. The values in r²SCAN and RPBE are single points on those, scaled to each one's own volume. Each supercell's energy follows our DFT code's search for lower electronic states, magnetic ones included. The reference is a perfect supercell of 243 atoms with the same length along the line. Forces are under 0.02 eV/Å, with the atoms over 10 Å across the line from the defect held, on a 1×1×2 k-mesh that is shifted by a quarter step. Half-shifted meshes of 2×3×8 and 3×3×8 in the two cells, run from the same moments with no new search, change PBEsol's binding by -0.05 eV, which is added to each method's value. They also decide between places within 0.08 eV.", "search": "At the core the learned potential PET-MAD made 42 relaxations, from unlike sites and from random leaps. DFT relaxed 4 structures: the lowest of those and some sites picked for their strain or bonding. The perfect crystal was searched likewise, with 1 in DFT.", "known_errors": "This kind of calculation narrowly missed its check against measurements. r²SCAN gave 9 of 13 bindings within a factor of 1.5 (median error 18%), while H in Al, N in Fe, O in Ta and Ag in Al were 36 to 70% too weak. Differences between like cases had 13 of 16 signs right, but a median error of 53%, where 50% was allowed. That covers only the hosts Al, Fe, Ni, Cu, Ag, Ta and W. In a test with embedded-atom potentials, this cell bound a vacancy 15% more strongly in Al and 26% more strongly in Cu than a cell over twice as wide. In 5 DFT repeats, a line at least half as long again changed the binding by 0.015 eV (3%) on average. In 11 random cases, a search twice as wide and from another seed changed none by over 0.03 eV (3%). On nine bindings in Al, Cu, Mo and W, eight of them in smaller cells, r²SCAN in VASP differed by 0.012 eV (2%) on average, and by at most 0.035 eV (9%). On 27 in Al, Nb and Ta it differed by 0.029 eV (4%) on average, and most for Fe, whose moments differed too: by 0.12 eV (14%) in Ta, and by 0.23 eV in Nb, where our DFT code found no binding. In 58 tests of r²SCAN, PBEsol and RPBE on small cells, these settings gave forces within 0.5% of those at 600 eV with the default cores.", "binding_energy_eV": {"PBEsol": 0.55, "r²SCAN": 0.56, "RPBE": 0.43}, "agreement": "All find attraction. They span 0.13 eV, or 25% of their mean size.", "by_place": {"about": "PBEsol's binding at each unlike place that it relaxed, on the relaxations' mesh, plus the finer meshes' change of the best place's binding. So the other rows can be 0.1 eV off.", "columns": ["x from the core's middle (Å)", "y", "the clean site's volume (% over the crystal's)", "nearest atoms", "binding (eV)"], "rows": [[-3.2, 1.2, 5.9, "13 Cu at 2.58–2.94 Å", 0.55], [-1.0, 1.2, 4.6, "13 Cu at 2.58–3.08 Å", 0.49], [15.7, -0.4, -0.2, "12 Cu at 2.57–2.63 Å", 0.0, "between the dislocations"], [-3.3, -0.7, -2.9, "13 Cu at 2.53–3.09 Å", -0.34]]}, "structures_in_PBEsol": {"about": "Of the main states. Atoms are given in Å from the guest, with z along the line, and at the core y normal to {111}. The crystal's nearest neighbours are 2.52 Å apart. A Löwdin charge depends on its basis, and suits only a comparison of the two places.", "clean_core": {"atoms_unlike_the_crystal's_by_common_neighbour_analysis_in_2.52_ang_of_line": {"hcp": 6, "other": 5}}, "at_the_core": {"ang_from_the_core's_middle": 3.5, "side": "away from the extra half-plane (stretched)", "clean_site's_Voronoi_volume_percent_over_the_crystal's": 5.9, "nearest_atoms": "13 Cu at 2.58–2.94 Å", "ang_off_its_site": 0.03, "host_atoms_that_moved_over_0.3_bonds": 0, "Lowdin_charge_e": -0.51, "moment_added_to_the_cell_muB": 0.0, "atoms": ["Zr 0.00 0.00 0.00", "Cu -0.08 -0.04 -2.58", "Cu -0.08 -0.02 2.58", "Cu -0.09 -2.25 1.25", "Cu -0.86 2.15 -1.21", "Cu -0.09 -2.24 -1.35", "Cu 1.58 2.12 0.12", "Cu -0.84 2.12 1.39", "Cu 2.43 0.03 1.29", "Cu 2.45 0.02 -1.26", "Cu -2.45 0.11 -1.28", "Cu -2.45 0.11 1.29", "Cu 1.96 -2.09 -0.06", "Cu -2.14 -2.02 -0.04", "Cu 1.44 1.99 -2.38", "Cu 1.45 2.01 2.62", "Cu 1.95 -2.07 2.46", "Cu -3.09 2.16 0.08"]}, "in_the_perfect_crystal": {"nearest_atoms": "12 Cu at 2.57–2.63 Å", "ang_off_its_site": 0.0, "host_atoms_that_moved_over_0.3_bonds": 0, "Lowdin_charge_e": -0.6, "moment_added_to_the_cell_muB": 0.0, "atoms": ["Zr 0.00 0.00 0.00", "Cu 0.00 0.00 -2.57", "Cu 0.01 0.00 2.58", "Cu -2.27 0.00 1.30", "Cu 2.27 0.00 -1.30", "Cu -2.27 0.00 -1.31", "Cu 2.27 0.00 1.31", "Cu -0.76 2.15 1.30", "Cu 0.76 -2.15 -1.30", "Cu 1.51 2.14 0.00", "Cu -1.51 -2.14 0.00", "Cu -0.75 2.15 -1.31", "Cu 0.76 -2.15 1.31", "Cu 1.45 2.05 2.51", "Cu -1.45 -2.05 -2.51", "Cu -1.45 -2.05 2.51", "Cu 1.45 2.05 -2.52", "Cu -2.91 2.05 0.00", "Cu 2.91 -2.05 0.00"]}}, "run_times": ["PBEsol relaxation of the host alone in the dipole's cell, with a search for lower electronic states, in our DFT code (630 atoms): 127 s on one H100.", "a search of a defect's sites and shapes, with the learned potential PET-MAD, 2 runs (243 to 630 atoms): 108 to 145 s each on 16 vCPUs (AMD EPYC).", "PBEsol relaxation of the defect in the dipole's cell, with a search for lower electronic states, in our DFT code (630 atoms): 133 s on one H100.", "PBEsol relaxation of the defect in the dipole's cell, with a search for lower electronic states, in our DFT code, 3 runs (630 atoms): 115 to 122 s each on one H200.", "PBEsol single point of the host alone in the dipole's cell, on a finer mesh, in our DFT code (630 atoms): 132 s on one H100.", "PBEsol single point of the defect in the dipole's cell, on a finer mesh, in our DFT code, 2 runs (630 atoms): 123 to 125 s each on one H200.", "r²SCAN single point of the defect in the dipole's cell, with a search for lower electronic states, in our DFT code (630 atoms): 190 s on one H200.", "r²SCAN single point of the host alone in the dipole's cell, with a search for lower electronic states, in our DFT code (630 atoms): 168 s on one H200.", "RPBE single point of the defect in the dipole's cell, with a search for lower electronic states, in our DFT code (630 atoms): 125 s on one H200.", "RPBE single point of the host alone in the dipole's cell, with a search for lower electronic states, in our DFT code (630 atoms): 108 s on one H200.", "PBEsol relaxation of the host alone in the perfect supercell, with a search for lower electronic states, in our DFT code (243 atoms): 452 s on 16 vCPUs (AMD EPYC).", "PBEsol relaxation of the defect in the perfect supercell, with a search for lower electronic states, in our DFT code (243 atoms): 486 s on 16 vCPUs (AMD EPYC).", "PBEsol single point of the host alone in the perfect supercell, on a finer mesh, in our DFT code (243 atoms): 25 s on one H100.", "PBEsol single point of the defect in the perfect supercell, on a finer mesh, in our DFT code (243 atoms): 26 s on one H100.", "r²SCAN single point of the defect in the perfect supercell, with a search for lower electronic states, in our DFT code (243 atoms): 968 s on 16 vCPUs (AMD EPYC).", "r²SCAN single point of the host alone in the perfect supercell, with a search for lower electronic states, in our DFT code (243 atoms): 711 s on 16 vCPUs (AMD EPYC).", "RPBE single point of the defect in the perfect supercell, with a search for lower electronic states, in our DFT code (243 atoms): 585 s on 16 vCPUs (AMD EPYC).", "RPBE single point of the host alone in the perfect supercell, with a search for lower electronic states, in our DFT code (243 atoms): 420 s on 16 vCPUs (AMD EPYC)."]}